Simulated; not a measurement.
{"reaction": "RhH(CO)3 + SiH2Cl2 → RhH(SiH2Cl)Cl(CO)3", "what": "Oxidative addition in the gas: the metal inserts into the Si–Cl bond of SiH2Cl2.", "about": "One reaction of two uncharged molecules in the gas. The first is a precursor for atomic layer or chemical vapour deposition, a fragment of one or the product of its earlier exchanges, and the other a co-reactant, etchant, by-product or radical that it may meet. Such reactions run where doses overlap, and are only analogues of those on a surface. The reaction was listed by rule, so the same pair may react faster in another way, and its molecules may never have been made. Each is taken as a monomer, though some, such as BH3 and many of Al's, dimerise. Formulas show which atoms are joined, and no multiple bonds.", "method": {"program": "PySCF 2.15.1, in Gaussian basis sets with density fitting. Elements beyond Kr have scalar-relativistic core potentials, and lighter ones no relativity.", "search": "The learned potential OrbMol-v2 searched each molecule's shapes, conformers and spins. It sought the path from random guesses with the bonds half made, and by drawing the free molecules together, and followed each saddle down on both sides. Isomers of one complex are taken to interconvert freely.", "structures": "The lowest few forms of each molecule and the lowest path's saddles were relaxed in ωB97X-D3(BJ), in def2-TZVP with def2-SVP on C and H. So were that path's intermediates, and the reactants' complex and the deepest one where the potential binds them by over 34 kJ/mol, in one whole spin. That functional also gave the harmonic vibrations (by finite differences), the dipoles, the Mayer bond orders and the Hirshfeld charges, whose free atoms are spherical, spin-restricted Hartree–Fock ones.", "energies": "Single points on those structures in def2-TZVPD, with no counterpoise correction. ωB97M-V is the main method, and each molecule has the spin that is lowest in it. Open shells are unrestricted, and so is a singlet saddle, pair's complex or molecule with a partly filled d shell, where ωB97X-D3(BJ) finds that lower. Those states were tested for stability only in that functional, from which the others start. The d⁰ molecules of Cr, Ru and Os were tested too, unless a doubt says otherwise, but are taken as open shells only where all four functionals prefer that by 8 kJ/mol or more, since exact exchange favours it. Other singlet molecules are restricted and untested. r²SCAN has no exact exchange, and usually puts barriers too low. Spin–orbit coupling is left out, but for the levels of free O, OH and halogen atoms, which are from separate first-order PBE0 runs in our DFT code.", "CCSD(T)": "On restricted Hartree–Fock orbitals with a frozen core, in def2-TZVPP, plus MP2's change on going to def2-QZVPP. It isn't extrapolated to a complete basis. Transition metals' outer s and p shells, and the d shells of Ga to Br and In to I, are correlated in these valence bases with no counterpoise correction, which overbinds their saddles and complexes (by up to 26 kJ/mol, or 39%, in a few tests in MP2).", "thermal_terms": "Ideal gases at 1 bar, of rigid rotors with unscaled harmonic vibrations, each in one conformer. The entropy of modes under about 100 cm⁻¹ is damped by Grimme's formula. All the methods share these terms.", "rates": "Transition-state theory from the free reactants over each saddle, with Eckart's tunnelling. That is in series with their meeting, as hard spheres 5 Å across, and with the products' parting, by detailed balance with such a meeting (or for a single product, with its falling apart at kT/h). They're forward rates, in the limit of high pressure, with any complex in a steady state. An error of 10 kJ/mol changes one eightfold at 300 °C. The shared entropies' error can be tenfold too, and isn't in the spread."}, "known_errors": ["Against measurements on small molecules, ωB97M-V missed three of our five marks. Its reaction enthalpies are off by 7 kJ/mol on average (8%) in 27 cases with no transition metal, which passed, and by 20 (24%) in 14 with one, which missed. Its 16 rates of abstraction are off threefold on average, which passed. Its 12 other rates are off twentyfold, and their changes between like cases by 106%, which missed. The worst are its only two of transition metals: Ti(NMe2)4 with NH3 is ten million times too slow, for no known reason, and Fe(CO)4 with H2, which changes spin, 20,000 times too fast. Its 20 activation energies are off by 7 kJ/mol (42%), which missed. In that order CCSD(T), which lacks that Ti case, is off by 6%, 16%, elevenfold, eightfold and 21%. Four more cases have no calculated rate. Nearly all the rates are of silanes and germanes, and none is of Mo, W, Ru, Rh or Ir, nor of an exchange between centres, a silylation, an addition to an oxo or a transfer of O.", "In 47 random cases with a rate, most of them small, a separate search from other random starts gave one over ten times higher in 1 (2%), by 300,000 times, and over ten times lower in 2.", "DFT refines only the potential's lowest saddle for a stage, unless that fails. "], "molecules": {"RhH(CO)3": {"spin": "singlet", "charges_e": ["Rh +0.07"], "dipole_D": 0.82, "symmetry_number": 2}, "SiH2Cl2": {"spin": "singlet", "reacting_bonds": ["Si–Cl 2.04 Å, order 1.18"], "charges_e": ["Si +0.35"], "dipole_D": 1.23, "symmetry_number": 2}, "RhH(SiH2Cl)Cl(CO)3": {"spin": "singlet", "reacting_bonds": ["Rh–Si 2.34 Å, order 0.79", "Rh–Cl 2.36 Å, order 0.79"], "charges_e": ["Rh +0.22"], "dipole_D": 4.24, "symmetry_number": 1}}, "the_parted_bond_in_the_product": "Si–Cl 2.80 Å, order 0.17", "reaction_enthalpy_at_298_K_kJ_mol": {"ωB97M-V": -0.4, "PW6B95-D3(BJ)": 12.5, "PBE0-D3(BJ)": 6.5, "r²SCAN-D4": 2.8, "CCSD(T)": -0.8, "range": "13.3 kJ/mol, of values near zero", "signs": "too near zero to tell"}, "of_which_zero_point_kJ_mol": 6.5, "reaction_entropy_at_298_K_J_mol_K": -166.6, "ωB97M-V_reaction_free_energy_at_1_bar_kJ_mol": {"100 °C": 62.5, "200 °C": 80.1, "300 °C": 97.6, "400 °C": 115.1}, "paths": [{"whole_spin": "singlet", "tries": 192, "path": "The lowest found. A lower one may exist.", "stages": [{"saddle_between": "the reactants' complex and the product, by descents in DFT", "imaginary_mode_cm-1": "156i", "enthalpy_over_the_free_reactants_at_298_K_kJ_mol": {"ωB97M-V": 56.6, "PW6B95-D3(BJ)": 60.4, "PBE0-D3(BJ)": 55.6, "r²SCAN-D4": 49.5, "CCSD(T)": 56.6, "range": "10.9 kJ/mol, 20% of their mean size", "signs": "agree"}, "of_which_zero_point_kJ_mol": 5.0, "entropy_at_298_K_J_mol_K": -178.1, "parting": ["Si–Cl 2.20 Å, order 0.81"], "forming": ["Rh–Si 2.62 Å, order 0.41", "Rh–Cl 2.46 Å, order 0.45"], "charge_on_the_first_reactants_atoms_e": 0.16, "structure_Å": "Rh 0.00 0.00 0.00; C -0.39 0.60 -1.91; O -0.56 1.06 -2.93; C -1.73 -0.96 0.37; O -2.70 -1.49 0.59; C -0.15 1.33 1.32; O -0.23 2.17 2.08; H 1.36 0.77 -0.19; Cl 1.29 -2.06 -0.35; Si 1.32 -1.43 1.76; H 2.39 -0.43 1.95; H 1.82 -2.75 2.18; Cl -0.16 -1.27 3.23"}]}], "rates": {"°C": [100, 200, 300, 400], "log10_rate_constant_cm3_per_molecule_and_s": {"ωB97M-V": [-23.7, -22.0, -20.8, -19.9], "PW6B95-D3(BJ)": [-24.3, -22.4, -21.1, -20.2], "PBE0-D3(BJ)": [-23.6, -21.8, -20.7, -19.9], "r²SCAN-D4": [-22.7, -21.2, -20.1, -19.4], "CCSD(T)": [-23.7, -22.0, -20.8, -19.9], "range": [1.6, 1.2, 1.0, 0.8]}, "ωB97M-V_log10_chance_per_collision": [-14.2, -12.4, -11.3, -10.5], "ωB97M-V_limited_at_300_°C_by": "a saddle", "ωB97M-V_tunnelling_factor_at_the_highest_saddle": [1.0, 1.0, 1.0, 1.0]}, "doubts": ["A single product has to lose its energy in collisions, so at a reactor's low pressure the rate can be far lower, or the product may fall apart in another way."], "run_times": ["search over shapes, conformers and spins, with the learned potential OrbMol-v2, 3 runs (5 to 13 atoms): 13 to 59 s each on 4 vCPUs (AMD EPYC, Intel Xeon).", "ωB97X-D3(BJ) relaxations and vibrations, and single points in four functionals, in PySCF, 2 runs (8 to 13 atoms): 1,799 to 2,140 s each on 16 vCPUs (AMD EPYC, Intel Xeon).", "ωB97X-D3(BJ) relaxations and vibrations, and single points in four functionals, in PySCF (5 atoms): 66 s on 4 vCPUs (AMD EPYC).", "search for a reaction's path, with the learned potential OrbMol-v2, 2 runs (13 atoms): 297 to 414 s each on 16 vCPUs (AMD EPYC).", "ωB97X-D3(BJ) saddle search and vibrations, and single points in four functionals, in PySCF (13 atoms): 3,355 s on 16 vCPUs (AMD EPYC).", "CCSD(T) in a triple-zeta basis, and MP2 in that and a quadruple-zeta one, in PySCF, 2 runs (13 atoms): 2,735 to 5,417 s each on 32 vCPUs (AMD EPYC, Intel Xeon).", "CCSD(T) in a triple-zeta basis, and MP2 in that and a quadruple-zeta one, in PySCF (8 atoms): 935 s on 16 vCPUs (AMD EPYC).", "CCSD(T) in a triple-zeta basis, and MP2 in that and a quadruple-zeta one, in PySCF (5 atoms): 63 s on 4 vCPUs (AMD EPYC)."]}